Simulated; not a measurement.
{"series": "H at the grain boundaries of Ni (fcc)", "what_changes": "the boundary", "about": "These values are gathered from the members' own records, and the series may have further members that aren't given here. A pair of members is compared in the methods that have both. The methods disagree on it if two put it in opposite orders, each by more than any stated margin, and it's otherwise too close to tell if one is within that margin. Signs are counted likewise. A percentage is null where the mean size is within the margin. Agreement between methods doesn't show that they're right.", "quantities": [{"quantity": "segregation energy, in eV: the guest's lowest form at the boundary less its lowest in the bulk, so negative where it's bound", "methods_and_checks": ["In our tests on 14 cases in metals, twice the area moved the lowest segregation energy by 0.04 eV on average (6% of the mean size, and at most 0.20 eV), and the change in the work of separation by 0.05 eV on average (5% of the mean size, and at most 0.39 eV). Harder searches on other potentials found a form over 0.05 eV lower, in the bulk or at the boundary, in none of 40 random cases, and on the faces in 1 of 40. This sort missed its lab check, of segregation energies in metals. Differences between guests' enthalpies in one metal were off by 0.43 eV, or 139% of their measured size. The median of three of our higher-energy boundaries stood for a polycrystal. Ours is the lowest site's energy at 0 K, while a measurement is made hot, and averages over many sites."], "members": [{"member": "Σ9 (221)[1-10] symmetric tilt boundary"}, {"member": "Σ5 (310)[001] symmetric tilt boundary"}, {"member": "Σ5 (210)[001] symmetric tilt boundary"}]}, {"quantity": "change in the ideal work of separation, in eV for each guest, when the boundary is parted into two free faces, with the guest in its lowest form on or just under either face", "methods_and_checks": ["In our tests on 14 cases in metals, twice the area moved the lowest segregation energy by 0.04 eV on average (6% of the mean size, and at most 0.20 eV), and the change in the work of separation by 0.05 eV on average (5% of the mean size, and at most 0.39 eV). Harder searches on other potentials found a form over 0.05 eV lower, in the bulk or at the boundary, in none of 40 random cases, and on the faces in 1 of 40. This sort passed its lab check, of the sign of a guest's effect on cohesion in metals. Most of those measurements are loose, and the size of the change is unchecked."], "members": [{"member": "Σ9 (221)[1-10] symmetric tilt boundary"}, {"member": "Σ5 (310)[001] symmetric tilt boundary"}, {"member": "Σ5 (210)[001] symmetric tilt boundary"}]}]}